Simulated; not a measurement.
{"formula": "(ClO2)RhF5", "space_group": "P2_1/c", "property": "magnetic ground state among collinear orders", "method": {"name": "r²SCAN+rVV10", "program": "dft", "known_error": "On insulators without a U in our tests, it told rightly whether a magnet has a net moment or is an antiferromagnet in 124 of 135, missed measured ordered moments by 0.4 μB on average, and gave an order to 9 of 22 that really have none. Its competing phases and elements may have used any of our builds. Put on one zero, their energies agreed within 0.13 meV per atom in nine of ten, but about one magnetic run in fifty ended in another state."}, "notes": ["The moments are spins alone, and a site's is that within a sphere whose radius is about 0.4 of its atom's shortest bond. That holds only a third to three quarters of a 4d or 5d ion's spin.", "A label such as F1 counts that element's sites, in the structure's order.", "Without a U, the gap in r²SCAN+rVV10 of a compound with moments on an open d shell can be several times too narrow."], "caution": "Some of these results are doubtful; see the notes after them.", "values": {"magnetic_order": "ferromagnetic", "kind_of_order_is_decided_in_this_method": false, "net_moment_μB_per_formula_unit": 1.0, "magnetisation_T": 0.1, "site_moments_μB": {"Rh": 0.54, "F1": 0.07, "F3": 0.07, "F5": 0.12}, "list_of_orders": [{"order": "parallel spins", "energy_meV_per_magnetic_atom": 0}, {"order": "spins opposed in none of the Rh–Rh pairs at 3.61 Å, none at 4.82 Å and all at 5.75 Å", "energy_meV_per_magnetic_atom": 0.1}, {"order": "spins opposed in none of the Rh–Rh pairs at 3.61 Å, all at 4.82 Å and all at 5.75 Å", "energy_meV_per_magnetic_atom": 0.3}, {"order": "spins opposed in none of the Rh–Rh pairs at 3.61 Å, all at 4.82 Å and none at 5.75 Å", "energy_meV_per_magnetic_atom": 0.3}, {"order": "spins opposed in all of the Rh–Rh pairs at 3.61 Å, none at 4.82 Å and none at 5.75 Å", "energy_meV_per_magnetic_atom": 5.0}]}, "structure": {"cell": {"a": 7.355, "b": 4.986, "c": 14.299, "beta": 117.1}, "sites": [["Rh", "4e", 0.0733, 0.0026, 0.3521], ["Cl", "4e", 0.3084, 0.4975, 0.5987], ["O", "4e", 0.3857, 0.1457, 0.1949], ["O", "4e", 0.4533, 0.6409, 0.5784], ["F", "4e", 0.0441, 0.6939, 0.4176], ["F", "4e", 0.1042, 0.1606, 0.7884], ["F", "4e", 0.1686, 0.6403, 0.1485], ["F", "4e", 0.25, 0.1435, 0.4886], ["F", "4e", 0.303, 0.6319, 0.8464]], "relaxed_in": "r²SCAN+rVV10", "starting_structure": "a guess, made by putting other elements into another crystal's structure, and relaxing or resizing it with learned potentials"}, "ground_state": {"method": "r²SCAN+rVV10", "program": "dft", "energy_above_hull_meV_per_atom": 0}, "notes_on_the_results": {"notes": ["By their coarse meshes of k-points, the list's energies can be several meV off.", "The magnetic order is undecided, since the lowest states are too close to rank with confidence. One of them has opposed spins and no net moment, and the values are for another.", "This is the lowest state found from 16 collinear starts. The list's distances and energies, per Rh, are from rougher runs with fewer k-points, on the structure relaxed from parallel spins. With the full k-points, and relaxed only where that promised a gain, the best other state lies 0.1 meV per Rh higher. The gap depends on the order: in r²SCAN+rVV10 and on the same k-points, another state, with opposed spins and no net moment, has a gap that is 0.05 eV wider. The list leaves out further states, from +2.6 up.", "The ground state leaves out spin–orbit coupling, which is strong on Rh, and can change or remove the moments, and with them the order and any gap."]}}